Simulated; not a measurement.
{"material": "amorphous As₅₁Ge₅Se₄₄", "family": "chalcogenide glasses", "design": {"Ge": 5, "As": 51, "Sb": 0, "Si": 0, "Ga": 0, "chalcogens": {"Se": 100}}, "nominal_atomic_percent": {"As": 51, "Ge": 5, "Se": 44.0}, "method": "One small cell of this glass, which a learned potential quenched from the melt. r²SCAN-D3 in the DFT code relaxed the atoms without spin, in a cell whose volume the potential had set, and HSE06 was run on the result. A gap lies between a cell's highest filled and lowest empty levels at Γ. The gap without tail states leaves about four orbitals per hundred atoms out of each band. The formation energy is from the elements' crystals, with no correction. The quench is many orders of magnitude faster than any real melt's, and the glass has no hydrogen or pores, so a deposited film may be denser or lighter. This composition may crystallise or unmix when it is really melted. In tests r²SCAN-D3 lowered the potential's resting cells by 20 to 75 meV/atom, so the potential's structures are approximate.", "check_against_measurements": "None of these values has been checked against measurements.", "atoms_in_the_cell": {"As": 42, "Ge": 4, "Se": 36}, "shows_crystalline_order": false, "formation_energy_ev_per_atom": -0.0, "r2scan_gap_ev": 0.849, "r2scan_gap_without_tail_states_ev": 1.545, "hse06_gap_ev": 1.254, "hse06_gap_without_tail_states_ev": 2.013, "relaxation": {"converged": true, "steps": 16, "energy_change_ev": -2.214, "largest_force_left_ev_per_angstrom": 0.047}, "structure_from_the_learned_potential": {"cubic_cell_side_angstrom": 13.473, "positions_angstrom": {"As": [[2.15, 12.334, 11.191], [7.193, 5.164, 10.489], [5.548, 10.292, 9.08], [13.369, 4.637, 6.82], [10.717, 12.848, 5.195], [13.003, 7.106, 6.653], [11.198, 8.013, 1.024], [7.993, 8.999, 2.457], [12.974, 4.702, 1.545], [8.252, 1.898, 11.472], [11.756, 9.524, 8.956], [1.134, 1.834, 2.242], [10.405, 4.689, 12.784], [10.121, 0.419, 10.645], [8.358, 11.902, 11.096], [2.797, 3.666, 1.704], [8.458, 3.325, 0.066], [10.231, 6.329, 9.255], [9.097, 3.928, 7.077], [7.39, 8.702, 8.185], [12.561, 7.189, 9.089], [6.732, 0.017, 12.053], [0.514, 6.064, 13.179], [2.417, 1.521, 6.573], [1.296, 2.171, 8.774], [9.37, 11.71, 13.354], [3.77, 0.365, 0.226], [6.545, 10.026, 11.334], [1.933, 1.131, 12.14], [6.461, 5.509, 2.791], [10.672, 5.648, 1.592], [2.378, 4.466, 12.84], [4.794, 5.643, 9.893], [12.711, 10.515, 3.258], [8.824, 10.956, 7.854], [0.7, 2.119, 4.805], [3.889, 6.369, 13.456], [0.291, 9.342, 11.671], [6.863, 3.793, 4.583], [0.667, 10.138, 9.292], [1.488, 4.423, 4.924], [3.487, 3.724, 6.269]], "Ge": [[1.739, 9.794, 5.802], [9.456, 1.524, 5.006], [4.728, 8.471, 3.572], [4.442, 11.19, 4.981]], "Se": [[8.903, 8.315, 0.337], [9.423, 6.968, 7.137], [11.123, 8.691, 3.348], [5.929, 9.379, 5.402], [6.887, 5.017, 12.868], [2.429, 13.344, 2.197], [4.742, 2.679, 4.506], [12.158, 3.13, 13.359], [5.443, 6.635, 7.884], [7.874, 1.986, 3.306], [8.866, 11.29, 5.465], [4.388, 6.192, 3.885], [4.108, 7.514, 11.322], [5.404, 12.87, 3.917], [11.234, 12.435, 2.895], [1.959, 7.523, 0.958], [11.401, 9.762, 11.329], [1.886, 7.653, 6.818], [8.339, 1.558, 7.093], [3.053, 11.468, 6.892], [3.216, 1.905, 10.244], [7.534, 13.012, 0.791], [10.95, 0.01, 12.833], [6.788, 12.189, 8.308], [5.761, 8.978, 1.51], [6.801, 2.865, 9.846], [0.945, 11.244, 12.98], [10.677, 3.951, 8.917], [2.717, 9.891, 3.535], [8.103, 6.945, 3.797], [0.32, 12.494, 9.614], [8.087, 8.4, 10.491], [1.483, 4.598, 8.633], [12.976, 10.566, 5.685], [10.634, 3.577, 5.228], [4.714, 2.47, 0.855]]}}, "structure_relaxed_by_dft": {"cubic_cell_side_angstrom": 13.473, "positions_angstrom": {"As": [[1.873, 12.197, 11.371], [7.211, 5.133, 10.312], [5.378, 10.323, 9.273], [13.432, 4.471, 7.016], [11.019, 13.194, 5.302], [13.041, 6.901, 6.828], [11.067, 7.979, 0.898], [7.973, 9.157, 2.581], [12.901, 4.782, 1.648], [8.231, 1.706, 10.791], [11.808, 9.317, 8.966], [1.235, 2.003, 2.524], [10.801, 4.52, 12.47], [9.907, 0.588, 9.29], [8.133, 11.605, 11.112], [3.072, 3.604, 1.868], [8.813, 3.069, 12.901], [10.479, 6.259, 9.546], [9.121, 4.218, 7.219], [6.978, 8.574, 8.33], [12.821, 7.078, 9.273], [6.722, 0.013, 11.877], [0.564, 5.859, 13.198], [2.804, 1.526, 6.667], [1.388, 1.971, 8.736], [9.648, 11.996, 13.026], [3.629, 0.234, 0.217], [6.422, 9.886, 11.525], [1.858, 1.07, 12.13], [6.533, 5.672, 2.833], [10.558, 5.569, 1.294], [2.411, 4.212, 12.991], [4.784, 5.565, 9.821], [12.684, 10.431, 3.215], [8.925, 11.795, 8.466], [0.915, 1.964, 5.009], [3.912, 6.208, 13.433], [13.451, 9.244, 11.828], [7.02, 3.981, 4.62], [0.681, 9.996, 9.486], [1.517, 4.379, 5.087], [3.592, 3.869, 6.41]], "Ge": [[1.718, 9.704, 5.763], [9.673, 1.848, 4.949], [4.735, 8.55, 3.756], [4.413, 11.491, 5.005]], "Se": [[8.76, 8.541, 0.395], [9.637, 7.003, 7.465], [11.207, 8.475, 3.256], [5.82, 9.61, 5.555], [7.051, 4.669, 12.672], [2.047, 13.306, 1.962], [4.903, 2.836, 4.658], [12.259, 2.958, 0.2], [5.363, 6.792, 7.866], [7.997, 2.259, 3.238], [9.096, 11.941, 5.894], [4.444, 6.249, 3.981], [3.942, 7.314, 11.24], [5.349, 13.071, 3.851], [11.292, 12.432, 3.039], [2.039, 7.426, 0.846], [11.072, 9.502, 11.282], [1.933, 7.575, 6.811], [8.457, 1.727, 7.002], [2.771, 11.619, 6.736], [3.253, 1.533, 10.197], [7.757, 13.215, 0.55], [10.805, 0.175, 11.697], [6.533, 12.27, 8.39], [5.721, 9.106, 1.67], [6.586, 2.881, 9.514], [0.462, 11.186, 13.099], [10.686, 3.868, 9.055], [2.69, 9.821, 3.532], [8.109, 7.106, 3.898], [0.244, 12.346, 9.639], [7.802, 8.139, 10.557], [1.458, 4.389, 8.935], [12.883, 10.347, 5.604], [10.56, 4.076, 5.253], [4.766, 2.157, 1.031]]}}, "run_times": ["a learned potential's quench at 0.5 K/ps in LAMMPS, 4 melts to a run, 4 runs (400 atoms): 4,381 to 7,207 s each on 4 vCPUs (AMD EPYC, Intel Xeon).", "a learned potential's quench of 6 small cells in LAMMPS (79 atoms): 248 s on 4 vCPUs (AMD EPYC).", "r²SCAN-D3 relaxation, 6 runs (79 to 82 atoms): 265 to 395 s each on 16 vCPUs (AMD EPYC, Intel Xeon).", "r²SCAN-D3 single point, 6 runs (79 to 82 atoms): 9 to 26 s each on 16 vCPUs (AMD EPYC, Intel Xeon).", "HSE06 single point, 6 runs (79 to 82 atoms): 31 to 87 s each on 16 vCPUs (AMD EPYC, Intel Xeon)."]}